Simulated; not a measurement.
{"material": "I4/mmm TiAl₃(112) on Cm ScAl₃N₄(010) [wurtzite (11-20)]", "family": "metals on semiconductors and insulators", "design": {"substrate": "ScAl3N4", "film": "TiAl3", "fit": 1}, "method": "One abrupt interface between two stoichiometric slabs in vacuum, at 0 K, with the film strained to the substrate. Indices are on the axes of each space group's standard setting. Each crystal was relaxed beforehand in r²SCAN+rVV10 in VASP. The learned potential PET-MAD ranked its faces and endings, and with D3 chose the arrangement, and but for magnetic metals and some other magnets set the film's thinning and inner displacements and each slab's far face, which DFT holds as they are. r²SCAN+rVV10 in our DFT code (PAW, 480 eV, dipole correction) relaxed up to 6 Å on each side of the interface, and the same atoms of each slab alone, for up to three pairs of endings. The values are those of the pair with the highest work of separation less the cost of its two cuts, which is the potential's less what the bare slabs gain in DFT. Band edges are those of the unstrained bulk crystals in HSE06, plus any spin–orbit shift from r²SCAN in VASP, lined up by the atoms' potentials in each slab's middle, and followed to the interface along any field there.", "check_against_measurements": {"summary": "The barriers were compared with published measurements on 249 pairs, whatever face was measured and with a pair's two barriers related by its measured gap, and were 0.45 eV off for electrons and 0.53 for holes (root mean square), with the largest misses on wide gaps. Their differences between two substrates under one metal beat predicting none, though for electrons only narrowly without the gaps of over 5 eV, but those between two metals on one substrate didn't: they were 0.44 eV off against 0.38, though 70% of those measured at 0.2 eV or more had the right sign. The works were compared with those of 62 pairs, mostly from liquid drops on ceramics or glass and then raised by 28% (the median by which the solid metals' calculated surface energies exceed their liquids' measured surface tensions), and were 0.76 J/m² too high on average, most of all on nitrides, SiC and diamond, and their differences were worse than predicting none (1.04 against 0.54 J/m²). The dipole is unchecked. Where two metals' barriers were calculated to differ by 0.65 eV or more, the measured difference was typically a third of that, so a ranking of metals is the calculation's, and may not hold in real contacts. The 25 electron barriers that were calculated at 0.6 eV or less, with 1.5 eV or more for holes, were 0.5 eV too low on average. About a fifth of the library was added after this comparison: most of its magnets, ordered alloys and semimetals, every crystal of over 24 atoms, and those with Pr, Nd or a noble gas. Eleven electron barriers with those metals, seven of them Cr's, were then 0.77 eV off, or 0.43 without Cr on BN, which was 2.2 eV too low. Three more were stopped unfinished.", "properties": {"electron barrier": {"bar": "missed, with an error in a change of substrate of 0.63 eV, against a bar of 0.40 and 1.31 for predicting no change", "least_change_taken_as_resolved": "0.65 eV"}, "hole barrier": {"bar": "missed, with an error in a change of substrate of 0.80 eV, against a bar of 0.40 and 1.71 for predicting no change", "least_change_taken_as_resolved": "0.8 eV"}}, "failed": {"a barrier's change between two metals on one substrate": "an error of 0.44 eV, against a bar of 0.40 and 0.38 for predicting no change", "work of separation": "an error in a change of 1.04 J/m², against a bar of 0.45 and 0.54 for predicting no change"}}, "known_limit": "Against measurements of liquid metals on crystals with a gap, this method's works of separation did worse than predicting no change. They are those of ideal, clean faces, and can be many times the measured ones, above all on diamond, SiC and nitrides. Our DFT code often warns that a k-mesh, which is shifted off Γ, lacks the crystal's symmetry. For 107 bulk crystals with that warning, the HSE06 gaps were within 0.1 eV of VASP's. Its effect on the slabs is untested.", "warnings": ["ScAl₃N₄ is a small ordered cell, which stands for a crystal whose mixed atoms are usually disordered. Its gap and band edges may differ from a random one's by a few tenths of an eV.", "Nothing tests how far the two crystals would react in time, or whether this interface could be grown. Other faces, endings or oxygen contents can give very different values."], "substrate": {"formula": "ScAl3N4", "space_group": "Cm", "lattice_lengths_A": [11.554, 3.202, 5.592], "face": "(010)", "cells_in_the_ending": 1, "outer_planes_before_relaxing": "ScAl₃N₄, ScAl₃N₄ at 1.6 Å", "on_the_relaxed_bare_face": "each element's outermost atom lies at a depth of 0.0 Å for Sc, 0.1 Å for N and 0.4 Å for Al", "hse06_gap_eV": 5.04, "r2scan_rvv10_gap_without_spin_orbit_coupling_eV": 4.23, "spin_orbit_coupling_included": false, "bare_ionisation_energy_eV": 6.02, "bare_electron_affinity_eV": 0.98}, "film": {"formula": "TiAl3", "space_group": "I4/mmm", "lattice_lengths_A": [3.816, 3.816, 8.548], "face": "(112)", "cells_in_the_ending": 1, "outer_planes_before_relaxing": "TiAl₃, TiAl₃ at 2.3 Å", "on_the_relaxed_bare_face": "each element's outermost atom lies at a depth of 0.0 Å for Al and 0.2 Å for Ti", "note": "The lattice lengths are the unstrained crystal's, and the bare levels the strained film's.", "bare_work_function_eV": 4.2}, "fit": "2 cells of TiAl₃(112) on 1 of ScAl₃N₄(010), with [1-10] along [001], in 56.5 Å² and 144 atoms; the film is strained by +3.6% and +0.0% in the plane and −0.2% along its normal", "values": {"electron_barrier_eV": 1.79, "hole_barrier_eV": 3.25, "work_of_separation_J_per_m2": 2.14, "shortest_distance_across_A": 1.93, "interface_dipole_eV": 1.43}, "standard_errors": {}, "definitions": {"electron_barrier_eV": "The substrate's conduction edge less the Fermi level.", "hole_barrier_eV": "The Fermi level less the substrate's valence edge.", "work_of_separation_J_per_m2": "The energy to part the interface into two relaxed slabs, with the film still strained.", "shortest_distance_across_A": "The shortest distance between an atom of the substrate and one of the film.", "interface_dipole_eV": "How far joining raises the film's levels against the substrate's, from where a common vacuum level puts them."}, "search": ["the learned potential PET-MAD, with D3's dispersion, relaxed 32 placings, and has a work of separation of 2.27 J/m² for this one", "ScAl₃N₄ ends, before relaxing and in one cell of its face, in ScAl₃N₄, ScAl₃N₄ at 1.6 Å", "TiAl₃ ends, before relaxing and in one cell of its face, in TiAl₃, TiAl₃ at 2.3 Å", "ScAl₃N₄'s indices are on its ordered cell's axes, and its (010) is the (11-20) face of its parent wurtzite"], "other_endings": [], "bonding": "shortest distance across 1.93 Å (Ti–N, the film's atom first); contacts within 1.17 times their covalent radii and 0.7 Å of both atoms' shortest: Ti–N 3.5 per nm² at 1.93–2.07 Å, Al–N 3.5 per nm² at 2.02–2.04 Å, Al–Sc 1.8 per nm² at 2.65 Å, Al–Al 7.1 per nm² at 2.66–2.75 Å", "structure": {"cell_A": [[5.592, 0.0, 0.0], [0.0, 10.111, 0.0], [0.0, 0.0, 44.8]], "symbols": "Sc Al Al Al N N N N Sc Al Al Al N N N N Sc Al Al Al N N N N Sc Al Al Al N N N N Sc Al Al Al N N N N Sc Al Al Al N N N N Sc Al Al Al N N N N Sc Al Al Al N N N N Sc Al Al Al N N N N Sc Al Al Al N N N N Sc Al Al Al N N N N Sc Al Al Al N N N N Ti Al Al Al Ti Al Al Al Ti Al Al Al Ti Al Al Al Ti Al Al Al Ti Al Al Al Ti Al Al Al Ti Al Al Al Ti Al Al Al Ti Al Al Al Ti Al Al Al Ti Al Al Al", "substrate_atoms": 96, "positions_from_the_learned_potential_A": [[2.72, 4.99, 6.73], [4.48, 2.71, 7.3], [3.01, 0.13, 7.18], [4.41, 7.66, 7.21], [4.64, 4.47, 7.01], [2.86, 1.93, 7.09], [4.55, 9.41, 6.81], [2.78, 6.93, 7.09], [0.03, 10.06, 8.4], [1.87, 7.6, 8.54], [5.57, 5.1, 8.5], [1.83, 2.55, 8.55], [2.0, 9.51, 8.54], [0.0, 7.06, 8.55], [1.73, 4.41, 8.42], [0.01, 2.03, 8.6], [2.77, 5.04, 10.08], [4.69, 2.62, 10.19], [2.84, 0.04, 10.15], [4.64, 7.6, 10.17], [4.78, 4.52, 10.14], [2.82, 2.01, 10.15], [4.58, 9.48, 10.08], [2.78, 7.12, 10.17], [0.0, 10.11, 11.73], [1.91, 7.68, 11.73], [0.04, 5.11, 11.73], [1.86, 2.54, 11.73], [2.0, 9.58, 11.73], [0.04, 7.07, 11.73], [1.76, 4.41, 11.73], [0.0, 2.08, 11.73], [2.8, 5.05, 13.33], [4.7, 2.63, 13.33], [2.83, 0.05, 13.33], [4.66, 7.6, 13.33], [4.79, 4.53, 13.33], [2.84, 2.01, 13.33], [4.55, 9.47, 13.33], [2.8, 7.13, 13.33], [0.0, 10.11, 14.93], [1.91, 7.68, 14.93], [0.04, 5.11, 14.93], [1.86, 2.54, 14.93], [2.0, 9.58, 14.93], [0.04, 7.07, 14.93], [1.76, 4.41, 14.93], [0.0, 2.08, 14.93], [2.8, 5.05, 16.53], [4.7, 2.63, 16.53], [2.83, 0.05, 16.53], [4.66, 7.6, 16.53], [4.79, 4.53, 16.53], [2.84, 2.01, 16.53], [4.55, 9.47, 16.53], [2.8, 7.13, 16.53], [0.0, 10.11, 18.13], [1.91, 7.68, 18.13], [0.04, 5.11, 18.13], [1.86, 2.54, 18.13], [2.0, 9.58, 18.13], [0.04, 7.07, 18.13], [1.76, 4.41, 18.13], [0.0, 2.08, 18.13], [2.8, 5.05, 19.74], [4.7, 2.62, 19.72], [2.83, 0.05, 19.72], [4.65, 7.6, 19.71], [4.79, 4.53, 19.74], [2.84, 2.01, 19.74], [4.55, 9.47, 19.74], [2.8, 7.12, 19.72], [5.57, 0.01, 21.32], [1.9, 7.67, 21.28], [0.05, 5.1, 21.31], [1.86, 2.56, 21.3], [1.96, 9.58, 21.32], [0.04, 7.06, 21.32], [1.79, 4.43, 21.4], [0.01, 2.09, 21.34], [2.81, 5.04, 23.03], [4.71, 2.6, 22.94], [2.78, 0.05, 22.9], [4.65, 7.61, 22.88], [4.79, 4.5, 22.93], [2.85, 2.01, 22.92], [4.48, 9.46, 22.92], [2.82, 7.11, 22.87], [5.46, 10.08, 24.53], [1.87, 7.71, 24.34], [0.05, 5.18, 24.41], [1.82, 2.51, 24.41], [1.88, 9.58, 24.49], [0.09, 7.07, 24.41], [1.73, 4.39, 24.65], [0.04, 2.0, 24.49], [4.49, 7.29, 37.99], [1.7, 7.08, 38.07], [3.14, 4.69, 38.02], [0.25, 4.69, 38.02], [1.7, 8.72, 35.8], [4.49, 8.73, 35.73], [0.3, 6.2, 35.77], [3.1, 6.2, 35.77], [4.49, 5.13, 33.49], [1.69, 5.13, 33.49], [3.09, 7.66, 33.5], [0.3, 7.66, 33.5], [1.69, 6.57, 31.22], [4.49, 6.57, 31.22], [0.3, 9.1, 31.22], [3.1, 9.1, 31.22], [4.49, 7.99, 28.95], [1.71, 8.06, 28.95], [3.11, 5.49, 28.98], [0.35, 5.54, 28.93], [1.77, 4.39, 26.58], [4.54, 4.6, 26.8], [0.22, 7.13, 26.44], [3.0, 6.95, 26.77], [4.49, 2.23, 37.99], [1.7, 2.03, 38.07], [3.14, 9.75, 38.02], [0.25, 9.75, 38.02], [1.7, 3.66, 35.8], [4.49, 3.68, 35.73], [0.3, 1.14, 35.77], [3.1, 1.15, 35.77], [4.49, 0.08, 33.49], [1.69, 0.08, 33.49], [3.09, 2.6, 33.5], [0.3, 2.6, 33.5], [1.69, 1.52, 31.22], [4.49, 1.52, 31.22], [0.3, 4.04, 31.22], [3.1, 4.05, 31.22], [4.53, 2.96, 28.91], [1.73, 3.01, 28.99], [3.11, 0.45, 29.01], [0.41, 0.5, 29.01], [1.98, 9.48, 26.51], [4.66, 9.66, 27.04], [0.23, 2.0, 26.53], [3.06, 1.91, 26.8]], "relaxed_positions_A": [[2.72, 4.99, 6.73], [4.48, 2.71, 7.3], [3.01, 0.13, 7.18], [4.41, 7.66, 7.21], [4.64, 4.47, 7.01], [2.86, 1.93, 7.09], [4.55, 9.41, 6.81], [2.78, 6.93, 7.09], [0.03, 10.06, 8.4], [1.87, 7.6, 8.54], [5.57, 5.1, 8.5], [1.83, 2.55, 8.55], [2.0, 9.51, 8.54], [0.0, 7.06, 8.55], [1.73, 4.41, 8.42], [0.01, 2.03, 8.6], [2.77, 5.04, 10.08], [4.69, 2.62, 10.19], [2.84, 0.04, 10.15], [4.64, 7.6, 10.17], [4.78, 4.52, 10.14], [2.82, 2.01, 10.15], [4.58, 9.48, 10.08], [2.78, 7.12, 10.17], [0.0, 10.11, 11.73], [1.91, 7.68, 11.73], [0.04, 5.11, 11.73], [1.86, 2.54, 11.73], [2.0, 9.58, 11.73], [0.04, 7.07, 11.73], [1.76, 4.41, 11.73], [0.0, 2.08, 11.73], [2.8, 5.05, 13.33], [4.7, 2.63, 13.33], [2.83, 0.05, 13.33], [4.66, 7.6, 13.33], [4.79, 4.53, 13.33], [2.84, 2.01, 13.33], [4.55, 9.47, 13.33], [2.8, 7.13, 13.33], [0.0, 10.11, 14.93], [1.91, 7.68, 14.93], [0.04, 5.11, 14.93], [1.86, 2.54, 14.93], [2.0, 9.58, 14.93], [0.04, 7.07, 14.93], [1.76, 4.41, 14.93], [0.0, 2.08, 14.93], [2.8, 5.05, 16.53], [4.7, 2.63, 16.53], [2.83, 0.05, 16.53], [4.66, 7.6, 16.53], [4.79, 4.53, 16.53], [2.84, 2.01, 16.53], [4.55, 9.47, 16.53], [2.8, 7.13, 16.53], [0.0, 10.11, 18.13], [1.91, 7.68, 18.13], [0.04, 5.11, 18.13], [1.86, 2.54, 18.13], [2.0, 9.58, 18.13], [0.04, 7.07, 18.13], [1.76, 4.41, 18.13], [0.0, 2.08, 18.13], [2.79, 5.03, 19.76], [4.7, 2.62, 19.73], [2.82, 0.05, 19.73], [4.65, 7.6, 19.72], [4.79, 4.52, 19.74], [2.83, 2.02, 19.74], [4.55, 9.48, 19.73], [2.8, 7.11, 19.71], [5.57, -0.01, 21.35], [1.9, 7.66, 21.29], [0.04, 5.1, 21.34], [1.85, 2.55, 21.33], [1.96, 9.57, 21.31], [0.04, 7.05, 21.31], [1.78, 4.43, 21.42], [0.0, 2.07, 21.33], [2.79, 5.02, 23.08], [4.7, 2.59, 22.95], [2.76, 0.04, 22.92], [4.64, 7.59, 22.89], [4.78, 4.49, 22.93], [2.84, 2.0, 22.92], [4.47, 9.44, 22.91], [2.82, 7.08, 22.86], [5.43, 10.04, 24.55], [1.88, 7.69, 24.36], [0.02, 5.16, 24.46], [1.83, 2.47, 24.44], [1.84, 9.56, 24.46], [0.1, 7.05, 24.4], [1.68, 4.35, 24.66], [0.03, 1.96, 24.47], [4.45, 7.27, 38.03], [1.66, 7.07, 38.11], [3.1, 4.68, 38.06], [0.21, 4.68, 38.06], [1.65, 8.7, 35.83], [4.45, 8.72, 35.76], [0.25, 6.18, 35.81], [3.05, 6.18, 35.81], [4.44, 5.11, 33.53], [1.65, 5.12, 33.53], [3.05, 7.64, 33.53], [0.26, 7.64, 33.53], [1.65, 6.56, 31.26], [4.44, 6.56, 31.26], [0.25, 9.08, 31.26], [3.05, 9.08, 31.26], [4.44, 7.98, 28.96], [1.65, 8.05, 28.97], [3.07, 5.5, 29.03], [0.31, 5.53, 28.96], [1.75, 4.37, 26.59], [4.51, 4.67, 26.83], [0.13, 7.19, 26.42], [2.93, 6.95, 26.79], [4.45, 2.22, 38.03], [1.66, 2.01, 38.11], [3.1, 9.73, 38.06], [0.21, 9.73, 38.06], [1.65, 3.65, 35.83], [4.45, 3.66, 35.76], [0.25, 1.13, 35.81], [3.05, 1.13, 35.81], [4.44, 0.06, 33.53], [1.65, 0.06, 33.53], [3.05, 2.59, 33.53], [0.26, 2.59, 33.53], [1.65, 1.5, 31.26], [4.44, 1.5, 31.26], [0.25, 4.03, 31.26], [3.05, 4.03, 31.26], [4.48, 2.97, 28.91], [1.68, 3.0, 29.01], [3.07, 0.45, 29.06], [0.36, 0.5, 29.05], [1.93, 9.48, 26.52], [4.61, 9.74, 27.06], [0.15, 2.03, 26.51], [2.99, 1.89, 26.83]], "largest_force_eV_per_A": 0.041}, "run_times": ["structure search with the learned potential PET-MAD and D3 (144 atoms): 365 s on 16 vCPUs (AMD EPYC).", "r²SCAN+rVV10 potentials and edges of a bulk crystal in our DFT code (8 atoms): 4 s on 16 vCPUs (AMD EPYC).", "HSE06 band edges of a bulk crystal in our DFT code (8 atoms): 8 s on 16 vCPUs (AMD EPYC).", "r²SCAN+rVV10 relaxation of a slab in our DFT code, 3 runs (48 to 144 atoms): 26 to 349 s each on 16 vCPUs (AMD EPYC, Intel Xeon).", "r²SCAN+rVV10 single point of a slab in our DFT code, 3 runs (48 to 144 atoms): 22 to 147 s each on 16 vCPUs (AMD EPYC, Intel Xeon)."]}